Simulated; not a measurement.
{"property": "nucleation of a metal on a surface: a small cluster, flat against heaped", "metal": "Fe", "atoms": 3, "substrate": "hydroxylated monoclinic HfO₂(-111), with 2.3 terminal OH and 2.3 bridging OH per nm²", "series": ["Fe clusters on hydroxylated monoclinic HfO₂(-111), with 2.3 terminal OH and 2.3 bridging OH per nm², by the number of atoms", "Clusters of 3 atoms on hydroxylated monoclinic HfO₂(-111), with 2.3 terminal OH and 2.3 bridging OH per nm², by the metal", "Clusters of 3 Fe atoms, by the substrate"], "slab": "The slab was cut from the bulk crystal, with 3 trilayers, of which the lowest is held. Water was split on it, at places that were sought with the learned potential PET-MAD and ranked in r²SCAN+rVV10. Its back has the same ending, which is held too. Its cell has 126 atoms. A terminal OH can lean over to bridge two Hf at almost no change of energy, so an adsorbate can move it. On the like face of ZrO₂ every OH is bridging.", "method": "Plane-wave PAW DFT, with a dipole correction, a 2×2 k-mesh and 0.03 eV of Gaussian smearing, from which the energies are extrapolated to none. r²SCAN+rVV10 (cutoff 570 eV) chose the structures. PBEsol (510 eV) and rev-vdW-DF2 (510 eV) relaxed those again wherever they give a value, with no wider search. All are on r²SCAN+rVV10's lattice. In the DFT code each final energy had a search for lower electronic states with collinear spins, which doesn't try every magnetic order. There is no spin–orbit, zero-point or thermal term, and no vibrations were calculated. The free atom is in each method's lowest state, which needn't be the real atom's.", "search": "The learned potentials PET-MAD-S v1.6.0 and PET-OMat-S v1.0.0 (with D3) and a third one relaxed 370 random, grown and altered starts, and any that split or came within 4.3 Å of its periodic image was dropped. r²SCAN+rVV10 at 450 eV on a 1×1 k-mesh shifted off Γ began to relax 21 of their low structures, and went on with 9, of which 3 had the full settings. A potential also chose some of the relaxations' steps, but every structure here ends on DFT's own forces (at most 0.06 eV/Å, or 0.08 in the other relaxed methods).", "definitions": "A cluster is heaped if an atom sits on top of others, or stands over 1.2 Å above one and clearly further from the slab, so an upright one counts. Any other is called flat, and can be tilted, puckered or even three-dimensional. Either may be a saddle. One under which a bond of the slab has parted counts apart, as reacted. Reactions, alloying and defects weren't searched for. But for their difference, the energies are of the lower of flat and heaped, and a positive binding is a gain.", "known_errors": "This method missed our own marks against measurements. In r²SCAN+rVV10, dimers' binding on metals had a median error of 47% (0.09 eV; always guessing the measured median gives 34%), too strong in 6 of 14, with the right sign in 10 of 11 changes over 0.1 eV. Lone atoms' binding, nearly all on metals, had a median error of 26% (0.53 eV; always guessing the measured median gives 15%), too strong in 21 of 26, with the right sign in 48 of 62 changes over 0.1 eV. Whether the flat cluster of six is the lower gave the observed wetting in 50 of 59 pairs, and wrongly said 'wets' in 9 and 'does not wet' in 0, while guessing that metals alone are wetted gets 50. No nitride, silica or passivated face was among these. A search of twice the effort from another seed, on 25 random pairs of this sort, ended over 0.1 eV lower for 8 of 129 structures and as much higher for 1 (by at most 1.2 eV, or 11% of that one's binding against free atoms). It found 6 forms that the first hadn't, and missed 3. With a denser mesh (and a metal one layer thicker) or a wider sheet, the binding per atom of 12 clusters of four against free atoms moved by at most 0.09 eV (2%). Heaped less flat moved by at most 0.11 eV (10% of its mean size), but for one case whose new search missed the lowest heap, by 2.0 eV.", "doubts": ["Some of these results are doubtful; see the notes after them."], "energies_eV": {"heaped less flat, for the whole cluster (positive if flat is lower)": {"r²SCAN+rVV10": 0.76, "PBEsol": 0.68, "rev-vdW-DF2": 0.69}, "binding per atom, against lone adatoms": {"r²SCAN+rVV10": 0.64, "PBEsol": 1.15, "rev-vdW-DF2": 1.07}, "binding of the last atom, against a lone adatom": {"r²SCAN+rVV10": 1.05, "PBEsol": 1.73, "rev-vdW-DF2": 1.65}, "energy per atom over the bulk metal": {"r²SCAN+rVV10": 2.16, "PBEsol": 2.37, "rev-vdW-DF2": 2.15}, "binding per atom, against free atoms": {"r²SCAN+rVV10": 2.73, "PBEsol": 3.29, "rev-vdW-DF2": 2.88}}, "agreement_on_the_sign": {"heaped less flat, for the whole cluster (positive if flat is lower)": "all 3 methods agree", "binding per atom, against lone adatoms": "all 3 methods agree"}, "reacted_over_the_lowest_intact_in_r²SCAN+rVV10_eV": -1.07, "structures_in_r²SCAN+rVV10": {"surface_cell_ang": [[11.87, 0.0], [-4.94, 11.03]], "flat": {"shape": "planar", "raised_atoms": 0, "distances_between_neighbours_ang": [2.24, 2.26, 2.47], "each_atom's_nearest_in_the_slab_ang": ["O 1.96", "O 2.03", "O 2.08, O 2.13"], "heights_over_the_clean_slab's_highest_atom_but_H_ang": [0.6, 0.68, 0.34], "largest_move_of_a_slab_atom_but_H_ang": 2.3, "bader_charge_e": 0.54, "atoms'_Hirshfeld_moments_muB": [2.8, 2.8, 2.9], "moment_of_the_cell_muB": 8.0, "highest_filled_and_lowest_empty_level_on_the_mesh_from_the_vacuum_eV": [-3.39, -2.54], "binding_within_the_cluster_lifted_off_and_frozen_eV": 4.24, "binding_of_that_frozen_cluster_to_the_slab_eV": 3.94, "distance_to_its_periodic_image_ang": 9.7, "atoms_from_its_middle_ang": ["Fe -0.85 -0.92 0.06", "Fe 1.32 -0.38 0.14", "Fe -0.47 1.30 -0.20"], "nearest_slab_atoms_ang": ["O -1.06 -1.97 -1.58", "O 3.00 -1.36 -0.43", "O -0.97 3.26 -0.68", "O -0.05 1.75 -2.23", "H -3.25 -0.16 -0.70", "H 3.77 -1.43 0.15", "Hf 0.28 -0.28 -2.39", "H -1.38 3.95 -0.14", "O 2.29 0.35 -2.52", "Hf -2.13 2.21 -2.49", "O 1.40 -2.12 -2.49", "O -3.82 -0.83 -1.13", "Hf 0.74 3.77 -2.15"]}, "heaped": {"shape": "planar", "raised_atoms": 1, "distances_between_neighbours_ang": [2.22, 2.25, 2.35], "each_atom's_nearest_in_the_slab_ang": ["O 2.08, O 2.22", "O 2.04, O 2.05", "O 3.48"], "heights_over_the_clean_slab's_highest_atom_but_H_ang": [0.32, 0.34, 2.2], "largest_move_of_a_slab_atom_but_H_ang": 1.6, "bader_charge_e": 0.57, "atoms'_Hirshfeld_moments_muB": [2.9, 2.6, 3.2], "moment_of_the_cell_muB": 8.0, "highest_filled_and_lowest_empty_level_on_the_mesh_from_the_vacuum_eV": [-3.08, -2.18], "binding_within_the_cluster_lifted_off_and_frozen_eV": 4.28, "binding_of_that_frozen_cluster_to_the_slab_eV": 3.14, "distance_to_its_periodic_image_ang": 9.7, "atoms_from_its_middle_ang": ["Fe 1.07 -0.47 -0.64", "Fe -1.17 0.26 -0.61", "Fe 0.10 0.21 1.25"], "nearest_slab_atoms_ang": ["O -3.18 0.32 -0.93", "O -1.15 0.38 -2.66", "O 2.47 -1.96 -0.98", "O 1.63 1.45 -1.62", "O 1.27 -1.01 -2.97", "H -3.78 0.68 -0.27", "H 2.97 -2.36 -0.26", "H 2.11 2.17 -1.14", "Hf -0.72 -1.69 -2.76", "Hf -0.22 2.32 -2.56", "Hf -3.22 0.79 -2.99", "Hf 2.58 0.54 -3.28"]}, "reacted": {"shape": "planar", "distances_between_neighbours_ang": [2.19, 2.28, 2.53], "each_atom's_nearest_in_the_slab_ang": ["H 1.75, O 1.87", "H 1.76, O 1.90, O 2.07", "H 1.79, O 1.97"], "heights_over_the_clean_slab's_highest_atom_but_H_ang": [0.66, 0.49, 0.79], "slab_bonds_parted": {"H–O": 1}, "largest_move_of_a_slab_atom_but_H_ang": 0.8, "bader_charge_e": 1.39, "atoms'_Hirshfeld_moments_muB": [2.6, 2.9, 2.6], "moment_of_the_cell_muB": 8.0, "highest_filled_and_lowest_empty_level_on_the_mesh_from_the_vacuum_eV": [-3.66, -2.55], "distance_to_its_periodic_image_ang": 9.8, "atoms_from_its_middle_ang": ["Fe -0.70 -1.01 0.02", "Fe -0.65 1.27 -0.16", "Fe 1.35 -0.26 0.14"], "nearest_slab_atoms_ang": ["H -0.07 0.20 1.12", "O -1.13 -1.72 -1.66", "O -2.37 1.91 -0.61", "O 3.04 -1.03 -0.54", "O -0.08 2.17 -1.93", "H 3.81 -1.14 0.02", "Hf 0.28 0.07 -2.44", "H -3.31 0.33 -0.86", "O 2.25 0.67 -2.61", "Hf -2.28 2.44 -2.47", "O 1.35 -1.78 -2.55", "O -1.80 0.48 -3.22"]}}, "lone_adatom": {"binding_against_the_free_atom_eV": {"r²SCAN+rVV10": 2.09, "PBEsol": 2.14, "rev-vdW-DF2": 1.81}, "in_r²SCAN+rVV10": {"each_atom's_nearest_in_the_slab_ang": ["O 1.99, O 2.06"], "heights_over_the_clean_slab's_highest_atom_but_H_ang": [0.47], "largest_move_of_a_slab_atom_but_H_ang": 0.24, "bader_charge_e": 0.3, "atoms'_Hirshfeld_moments_muB": [3.9], "moment_of_the_cell_muB": 4.0, "highest_filled_and_lowest_empty_level_on_the_mesh_from_the_vacuum_eV": [-4.2, -2.43]}}, "free_atom's_unpaired_electrons": {"r²SCAN+rVV10": 4.0, "PBEsol": 4.0, "rev-vdW-DF2": 4.0, "HSE06+D3(BJ)": 4.0}, "bulk_metal_cohesive_energy_eV": {"r²SCAN+rVV10": 4.88, "PBEsol": 5.66, "rev-vdW-DF2": 5.03}, "clean_slab_in_r²SCAN+rVV10": {"band_edges_from_the_vacuum_on_a_2x2_mesh_through_Gamma_eV": [-7.01, -2.15]}, "other_runs": "Those of the lone adatom, the clean slab and the other references are in this pair's record of two atoms, and each smaller cluster's in its own.", "notes_on_the_results": {"doubts": ["Under the heaped cluster of 2, a slab atom over 4.5 Å away moved by 1.8 Å, so its energy may include a change of the surface itself.", "Under the heaped cluster, a slab atom over 4.5 Å away moved by 1.8 Å, so its energy may include a change of the surface itself.", "With 3 Fe a reacted structure lies lower in r²SCAN+rVV10, so the intact ones that the energies use are only metastable."]}, "run_times": ["relaxations with a learned potential, and not DFT, 4 runs (129 atoms): 1 to 19 s each on one shared H100.", "search for a cluster's structures on the learned potential PET-MAD-S v1.6.0 (129 atoms): 1,044 s on 8 vCPUs (AMD EPYC).", "search for a cluster's structures on the learned potential PET-OMat-S v1.0.0 (129 atoms): 787 s on 8 vCPUs (AMD EPYC).", "r²SCAN+rVV10 points of a first look at a cluster, in the DFT code, 12 runs (129 atoms): 14 to 33 s each on one H100.", "r²SCAN+rVV10 points of a first look at a cluster (first steps chosen on PET-MAD-S v1.6.0, corrected to them), in the DFT code, 5 runs (129 atoms): 28 to 72 s each on one H100.", "r²SCAN+rVV10 points of a first look at a cluster (first steps chosen on PET-OMat-S v1.0.0, corrected to them), in the DFT code, 4 runs (129 atoms): 27 to 33 s each on one H100.", "r²SCAN+rVV10 points that relax a cluster (first steps chosen on PET-OMat-S v1.0.0, corrected to them), in the DFT code, 4 runs (129 atoms): 35 to 76 s each on one H100.", "r²SCAN+rVV10 points that relax a cluster, in the DFT code, 3 runs (129 atoms): 14 to 20 s each on one H100.", "r²SCAN+rVV10 points that relax a cluster (first steps chosen on PET-MAD-S v1.6.0, corrected to them), in the DFT code, 2 runs (129 atoms): 49 to 53 s each on one H100.", "r²SCAN+rVV10 points that relax a cluster, with the search for lower states, in the DFT code, 2 runs (129 atoms): 89 to 107 s each on one H100.", "r²SCAN+rVV10 points that relax a cluster, with the search for lower states (first steps chosen on PET-OMat-S v1.0.0, corrected to them), in the DFT code (129 atoms): 89 s on one H100.", "PBEsol points that relax a cluster, with the search for lower states, in the DFT code (129 atoms): 70 s on one H100.", "rev-vdW-DF2 points that relax a cluster, with the search for lower states, in the DFT code (129 atoms): 101 s on one H100.", "r²SCAN+rVV10 single points of a cluster lifted off its slab, with the search for lower states, in the DFT code, 2 runs (3 atoms): 16 to 29 s each on one H100.", "PBEsol points that relax a cluster, with the search for lower states (first steps chosen on PET-OMat-S v1.0.0, corrected to them), in the DFT code (129 atoms): 113 s on one H100.", "rev-vdW-DF2 points that relax a cluster, with the search for lower states (first steps chosen on PET-OMat-S v1.0.0, corrected to them), in the DFT code (129 atoms): 90 s on one H100."]}